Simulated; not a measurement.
{"title": "Electromigration through the bulk of Al6Re: activation energies and diffusion coefficients", "crystal": {"formula": "Al6Re", "structure": "space group Cmcm", "space group": "Cmcm (63)", "r²SCAN conventional cell's edges in Å, and its angles": [7.59, 6.573, 8.999, 90.0, 90.0, 90.0]}, "method": "Plane-wave PAW DFT in our DFT code, in a periodic cell of 112 sites, at the perfect crystal's lattice at 0 K, with no spin–orbit coupling or zero-point energy. The learned potential PET-MAD proposed the starting structures, and gives none of the values. Structures and vibrations are r²SCAN's, without spin, with 0.25 eV of Gaussian smearing and k-points about 0.24 Å⁻¹ apart. Energies are single points on an interpolated mesh that is three times as fine, extrapolated from 0.15 eV of smearing to none, each with a search for lower electronic and magnetic states at 0.35 Å⁻¹. PBEsol and RPBE take those structures, scaled to their own volumes of the crystal. The smooth cutoff's middle is 420 eV in r²SCAN and 360 eV in the others. Each energy is corrected to zero pressure, by r²SCAN's stress and bulk modulus. Saddles are from climbing-image elastic bands, and each carrier counts only the lowest routes that were found. The Re vacancy needed a wider cell, of 224 sites, which has its own k-points, and its softest vibrations raised to 1.0 THz. The Re interstitial needed a wider cell, of 224 sites, which has its own k-points, and its softest vibrations raised to 1.0 THz.", "lab_check": "This method missed its lab check. The main method differed from the measured values of 12 energies of vacancies' formation and migration by 12% on average; 5 elements' activation energies of self-diffusion by 3% on average; 5 elements' diffusion coefficients at high temperatures by a factor of 6.9 on average (all too low); 7 tracers' activation energies in compounds by 27% on average (5 too high); and 4 tracers' diffusion coefficients in compounds by a factor of 110 on average (all too low). Those are in Al, Co, Cu, Mo, MoSi2, Ni2Si, Ni3Al, NiAl, TiAl and W, and we found no firm value for Ru, Rh or Ir. Only the compounds' tracers were outside our limits. Compounds were taken as exactly stoichiometric, though a slight excess of one element can move their energies by more than these misses.", "our_tests": "In r²SCAN, in five or six crystals of high symmetry, cells of over twice the size moved 24 single defects' formation energies by 2% on average (0.13 eV at most), and 10 vacancies' barriers by 2% (0.08 eV). One of those cells' 9 searches for an interstitial missed its lowest form, by 0.2 eV. Denser k-points moved such energies by under 1% on average, and prefactors by up to threefold. A second search, on another potential, repeated 20 of 20 defects' barriers, and VASP's single points differed on 13 by under 1% on average (0.04 eV at most). A search can still miss a lower form or route. ", "about": "A current moves atoms by biasing their diffusion, and this gives that diffusion through the bulk, from the listed carriers alone. Their walks' count of parallel paths can be threefold off. A narrow line's surfaces and boundaries are usually faster. An activation energy is the slope of an Arrhenius plot at 300 °C, and includes the carrier's formation. An element's D is its drift speed under a unit force on its atoms, times kT. It counts only net transport. Cycles that swap like atoms add nothing to it, so a tracer can diffuse many times faster, with a lower activation energy. The faster element's drift first changes the composition, while a void needs whole formula units to leave, whose D is that with the composition kept. The divacancy has one vacancy of each element, and an antisite's vacancy is on the sites that the antisite has joined. Defects are dilute and in equilibrium, which a real film may be far from at 400 °C or less. All methods take their entropies from r²SCAN's classical harmonic vibrations, with any under 1.0 THz raised to that, and with an even thermal expansion to first order. Electrons' and spins' entropies are left out. A compound's formation energies are effective ones: the slope of the Arrhenius plot of a defect's number at 300 °C, at a fixed composition, which is about zero for the defect that holds an excess. An excess of either element is held in solution, though a real crystal may shed it as another phase. The temperatures stand for a working chip, an accelerated test and the hottest step in making its wiring, at zero pressure. The current's force isn't calculated here.", "by composition": {"stoichiometric": {"along a": {"each carrier's activation energy at its limiting saddle, eV": {"Al vacancy": {"r²SCAN": 2.05, "PBEsol": 2.0, "RPBE": 1.82}, "Re vacancy": {"r²SCAN": 5.09, "PBEsol": 5.1, "RPBE": 4.77}, "Al antisite with a vacancy": "no route found", "Re antisite with a vacancy": "no route found", "divacancy": {"r²SCAN": 5.62, "PBEsol": 5.57, "RPBE": 5.19}, "Al interstitial": {"r²SCAN": 1.95, "PBEsol": 1.94, "RPBE": 1.92}, "Re interstitial": {"r²SCAN": 3.92, "PBEsol": 3.8, "RPBE": 3.82}}, "Al": {"set mainly, in r²SCAN at 300 °C, by the": "Al interstitial", "activation energy, eV": {"r²SCAN": 1.98, "PBEsol": 1.97, "RPBE": 1.83, "spread": "0.15 eV, or 8% of their mean size"}, "r²SCAN prefactor, cm²/s": 0.006, "r²SCAN activation volume, in atoms' volumes": -0.02, "log10 of D, in cm²/s": {"100 °C": {"r²SCAN": -29.0, "PBEsol": -28.7, "RPBE": -27.0, "spread": 2.0}, "300 °C": {"r²SCAN": -19.7, "PBEsol": -19.5, "RPBE": -18.4, "spread": 1.3}, "400 °C": {"r²SCAN": -17.1, "PBEsol": -16.9, "RPBE": -16.0, "spread": 1.1}}}, "Re": {"set mainly, in r²SCAN at 300 °C, by the": "Re interstitial", "activation energy, eV": {"r²SCAN": 3.95, "PBEsol": 3.79, "RPBE": 3.82, "spread": "0.16 eV, or 4% of their mean size"}, "r²SCAN prefactor, cm²/s": 40.0, "r²SCAN activation volume, in atoms' volumes": -0.95, "log10 of D, in cm²/s": {"100 °C": {"r²SCAN": -51.7, "PBEsol": -50.0, "RPBE": -50.5, "spread": 1.7}, "300 °C": {"r²SCAN": -33.1, "PBEsol": -32.1, "RPBE": -32.5, "spread": 1.0}, "400 °C": {"r²SCAN": -28.0, "PBEsol": -27.2, "RPBE": -27.5, "spread": 0.8}}}, "whole formula units": {"set mainly, in r²SCAN at 300 °C, by the": "Re interstitial", "activation energy, eV": {"r²SCAN": 3.95, "PBEsol": 3.79, "RPBE": 3.82, "spread": "0.16 eV, or 4% of their mean size"}, "r²SCAN prefactor, cm²/s": 200.0, "r²SCAN activation volume, in atoms' volumes": -0.95, "log10 of D, in cm²/s": {"100 °C": {"r²SCAN": -50.9, "PBEsol": -49.2, "RPBE": -49.6, "spread": 1.7}, "300 °C": {"r²SCAN": -32.3, "PBEsol": -31.3, "RPBE": -31.6, "spread": 1.0}, "400 °C": {"r²SCAN": -27.1, "PBEsol": -26.4, "RPBE": -26.6, "spread": 0.7}}}}, "along b": {"each carrier's activation energy at its limiting saddle, eV": {"Al vacancy": {"r²SCAN": 1.94, "PBEsol": 1.8, "RPBE": 1.61}, "Re vacancy": {"r²SCAN": 5.09, "PBEsol": 5.1, "RPBE": 4.77}, "Al antisite with a vacancy": "no route found", "Re antisite with a vacancy": "no route found", "divacancy": {"r²SCAN": 5.62, "PBEsol": 5.57, "RPBE": 5.19}, "Al interstitial": {"r²SCAN": 1.95, "PBEsol": 1.94, "RPBE": 1.92}, "Re interstitial": {"r²SCAN": 4.13, "PBEsol": 3.95, "RPBE": 3.98}}, "Al": {"set mainly, in r²SCAN at 300 °C, by the": "Al vacancy", "activation energy, eV": {"r²SCAN": 1.95, "PBEsol": 1.8, "RPBE": 1.61, "spread": "0.34 eV, or 19% of their mean size"}, "r²SCAN prefactor, cm²/s": 0.02, "r²SCAN activation volume, in atoms' volumes": 0.66, "log10 of D, in cm²/s": {"100 °C": {"r²SCAN": -28.1, "PBEsol": -26.3, "RPBE": -23.7, "spread": 4.4}, "300 °C": {"r²SCAN": -18.9, "PBEsol": -17.8, "RPBE": -16.1, "spread": 2.8}, "400 °C": {"r²SCAN": -16.3, "PBEsol": -15.4, "RPBE": -14.0, "spread": 2.3}}}, "Re": {"set mainly, in r²SCAN at 300 °C, by the": "Re interstitial", "activation energy, eV": {"r²SCAN": 4.13, "PBEsol": 3.95, "RPBE": 3.98, "spread": "0.18 eV, or 4% of their mean size"}, "r²SCAN prefactor, cm²/s": 30.0, "r²SCAN activation volume, in atoms' volumes": -0.94, "log10 of D, in cm²/s": {"100 °C": {"r²SCAN": -54.3, "PBEsol": -52.2, "RPBE": -52.7, "spread": 2.1}, "300 °C": {"r²SCAN": -34.8, "PBEsol": -33.6, "RPBE": -33.9, "spread": 1.2}, "400 °C": {"r²SCAN": -29.5, "PBEsol": -28.5, "RPBE": -28.7, "spread": 1.0}}}, "whole formula units": {"set mainly, in r²SCAN at 300 °C, by the": "Re interstitial", "activation energy, eV": {"r²SCAN": 4.13, "PBEsol": 3.95, "RPBE": 3.98, "spread": "0.18 eV, or 4% of their mean size"}, "r²SCAN prefactor, cm²/s": 200.0, "r²SCAN activation volume, in atoms' volumes": -0.94, "log10 of D, in cm²/s": {"100 °C": {"r²SCAN": -53.4, "PBEsol": -51.4, "RPBE": -51.8, "spread": 2.0}, "300 °C": {"r²SCAN": -34.0, "PBEsol": -32.8, "RPBE": -33.1, "spread": 1.2}, "400 °C": {"r²SCAN": -28.6, "PBEsol": -27.6, "RPBE": -27.9, "spread": 1.0}}}}, "along c": {"each carrier's activation energy at its limiting saddle, eV": {"Al vacancy": {"r²SCAN": 1.74, "PBEsol": 1.66, "RPBE": 1.49}, "Re vacancy": {"r²SCAN": 4.6, "PBEsol": 4.54, "RPBE": 4.27}, "Al antisite with a vacancy": "no route found", "Re antisite with a vacancy": "no route found", "divacancy": {"r²SCAN": 4.88, "PBEsol": 4.8, "RPBE": 4.45}, "Al interstitial": {"r²SCAN": 1.79, "PBEsol": 1.76, "RPBE": 1.75}, "Re interstitial": {"r²SCAN": 4.34, "PBEsol": 4.27, "RPBE": 4.32}}, "Al": {"set mainly, in r²SCAN at 300 °C, by the": "Al vacancy", "activation energy, eV": {"r²SCAN": 1.73, "PBEsol": 1.65, "RPBE": 1.45, "spread": "0.28 eV, or 17% of their mean size"}, "r²SCAN prefactor, cm²/s": 0.01, "r²SCAN activation volume, in atoms' volumes": 0.48, "log10 of D, in cm²/s": {"100 °C": {"r²SCAN": -25.3, "PBEsol": -24.4, "RPBE": -22.2, "spread": 3.1}, "300 °C": {"r²SCAN": -17.2, "PBEsol": -16.7, "RPBE": -15.3, "spread": 1.9}, "400 °C": {"r²SCAN": -14.9, "PBEsol": -14.5, "RPBE": -13.4, "spread": 1.5}}}, "Re": {"set mainly, in r²SCAN at 300 °C, by the": "Re interstitial", "activation energy, eV": {"r²SCAN": 4.38, "PBEsol": 4.27, "RPBE": 4.32, "spread": "0.11 eV, or 3% of their mean size"}, "r²SCAN prefactor, cm²/s": 1000.0, "r²SCAN activation volume, in atoms' volumes": -1.06, "log10 of D, in cm²/s": {"100 °C": {"r²SCAN": -56.1, "PBEsol": -55.0, "RPBE": -55.7, "spread": 1.1}, "300 °C": {"r²SCAN": -35.5, "PBEsol": -34.9, "RPBE": -35.4, "spread": 0.6}, "400 °C": {"r²SCAN": -29.8, "PBEsol": -29.3, "RPBE": -29.7, "spread": 0.5}}}, "whole formula units": {"set mainly, in r²SCAN at 300 °C, by the": "Re interstitial", "activation energy, eV": {"r²SCAN": 4.38, "PBEsol": 4.27, "RPBE": 4.32, "spread": "0.11 eV, or 3% of their mean size"}, "r²SCAN prefactor, cm²/s": 7000.0, "r²SCAN activation volume, in atoms' volumes": -1.06, "log10 of D, in cm²/s": {"100 °C": {"r²SCAN": -55.3, "PBEsol": -54.2, "RPBE": -54.9, "spread": 1.1}, "300 °C": {"r²SCAN": -34.7, "PBEsol": -34.0, "RPBE": -34.5, "spread": 0.7}, "400 °C": {"r²SCAN": -29.0, "PBEsol": -28.4, "RPBE": -28.9, "spread": 0.6}}}}}, "0.2 at.% more Al": {"along a": {"each carrier's activation energy at its limiting saddle, eV": {"Al vacancy": {"r²SCAN": 2.24, "PBEsol": 2.19, "RPBE": 2.0}, "Re vacancy": {"r²SCAN": 3.95, "PBEsol": 3.93, "RPBE": 3.71}, "Al antisite with a vacancy": "no route found", "Re antisite with a vacancy": "no route found", "divacancy": {"r²SCAN": 4.67, "PBEsol": 4.59, "RPBE": 4.3}, "Al interstitial": {"r²SCAN": 1.76, "PBEsol": 1.75, "RPBE": 1.74}, "Re interstitial": {"r²SCAN": 5.06, "PBEsol": 4.97, "RPBE": 4.88}}, "Al": {"set mainly, in r²SCAN at 300 °C, by the": "Al interstitial", "activation energy, eV": {"r²SCAN": 1.77, "PBEsol": 1.75, "RPBE": 1.75, "spread": "0.02 eV, or 1% of their mean size"}, "r²SCAN prefactor, cm²/s": 0.002, "r²SCAN activation volume, in atoms' volumes": -0.32, "log10 of D, in cm²/s": {"100 °C": {"r²SCAN": -26.6, "PBEsol": -26.5, "RPBE": -26.4, "spread": 0.2}, "300 °C": {"r²SCAN": -18.3, "PBEsol": -18.3, "RPBE": -18.2, "spread": 0.1}, "400 °C": {"r²SCAN": -16.0, "PBEsol": -16.0, "RPBE": -15.9, "spread": 0.1}}}, "Re": {"set mainly, in r²SCAN at 300 °C, by the": "Re vacancy", "activation energy, eV": {"r²SCAN": 3.94, "PBEsol": 3.93, "RPBE": 3.71, "spread": "0.23 eV, or 6% of their mean size"}, "r²SCAN prefactor, cm²/s": 0.005, "r²SCAN activation volume, in atoms' volumes": 0.73, "log10 of D, in cm²/s": {"100 °C": {"r²SCAN": -55.6, "PBEsol": -55.3, "RPBE": -52.4, "spread": 3.2}, "300 °C": {"r²SCAN": -37.0, "PBEsol": -36.8, "RPBE": -34.9, "spread": 2.1}, "400 °C": {"r²SCAN": -31.8, "PBEsol": -31.7, "RPBE": -30.1, "spread": 1.7}}}, "whole formula units": {"set mainly, in r²SCAN at 300 °C, by the": "Re vacancy", "activation energy, eV": {"r²SCAN": 3.94, "PBEsol": 3.93, "RPBE": 3.71, "spread": "0.23 eV, or 6% of their mean size"}, "r²SCAN prefactor, cm²/s": 0.04, "r²SCAN activation volume, in atoms' volumes": 0.73, "log10 of D, in cm²/s": {"100 °C": {"r²SCAN": -54.7, "PBEsol": -54.5, "RPBE": -51.6, "spread": 3.1}, "300 °C": {"r²SCAN": -36.1, "PBEsol": -35.9, "RPBE": -34.1, "spread": 2.0}, "400 °C": {"r²SCAN": -31.0, "PBEsol": -30.8, "RPBE": -29.2, "spread": 1.8}}}}, "along b": {"each carrier's activation energy at its limiting saddle, eV": {"Al vacancy": {"r²SCAN": 2.13, "PBEsol": 2.0, "RPBE": 1.79}, "Re vacancy": {"r²SCAN": 3.95, "PBEsol": 3.93, "RPBE": 3.71}, "Al antisite with a vacancy": "no route found", "Re antisite with a vacancy": "no route found", "divacancy": {"r²SCAN": 4.67, "PBEsol": 4.59, "RPBE": 4.3}, "Al interstitial": {"r²SCAN": 1.76, "PBEsol": 1.75, "RPBE": 1.74}, "Re interstitial": {"r²SCAN": 5.27, "PBEsol": 5.12, "RPBE": 5.04}}, "Al": {"set mainly, in r²SCAN at 300 °C, by the": "Al interstitial", "activation energy, eV": {"r²SCAN": 1.77, "PBEsol": 1.78, "RPBE": 1.78, "spread": "0.01 eV, or 1% of their mean size"}, "r²SCAN prefactor, cm²/s": 0.001, "r²SCAN activation volume, in atoms' volumes": -0.31, "log10 of D, in cm²/s": {"100 °C": {"r²SCAN": -26.8, "PBEsol": -26.6, "RPBE": -25.8, "spread": 1.0}, "300 °C": {"r²SCAN": -18.4, "PBEsol": -18.3, "RPBE": -17.4, "spread": 1.0}, "400 °C": {"r²SCAN": -16.1, "PBEsol": -16.0, "RPBE": -15.0, "spread": 1.1}}}, "Re": {"set mainly, in r²SCAN at 300 °C, by the": "Re vacancy", "activation energy, eV": {"r²SCAN": 3.94, "PBEsol": 3.93, "RPBE": 3.71, "spread": "0.23 eV, or 6% of their mean size"}, "r²SCAN prefactor, cm²/s": 0.004, "r²SCAN activation volume, in atoms' volumes": 0.73, "log10 of D, in cm²/s": {"100 °C": {"r²SCAN": -55.7, "PBEsol": -55.4, "RPBE": -52.5, "spread": 3.2}, "300 °C": {"r²SCAN": -37.1, "PBEsol": -36.9, "RPBE": -35.0, "spread": 2.1}, "400 °C": {"r²SCAN": -31.9, "PBEsol": -31.8, "RPBE": -30.2, "spread": 1.7}}}, "whole formula units": {"set mainly, in r²SCAN at 300 °C, by the": "Re vacancy", "activation energy, eV": {"r²SCAN": 3.94, "PBEsol": 3.93, "RPBE": 3.71, "spread": "0.23 eV, or 6% of their mean size"}, "r²SCAN prefactor, cm²/s": 0.03, "r²SCAN activation volume, in atoms' volumes": 0.73, "log10 of D, in cm²/s": {"100 °C": {"r²SCAN": -54.9, "PBEsol": -54.6, "RPBE": -51.7, "spread": 3.2}, "300 °C": {"r²SCAN": -36.2, "PBEsol": -36.1, "RPBE": -34.2, "spread": 2.0}, "400 °C": {"r²SCAN": -31.1, "PBEsol": -30.9, "RPBE": -29.4, "spread": 1.7}}}}, "along c": {"each carrier's activation energy at its limiting saddle, eV": {"Al vacancy": {"r²SCAN": 1.93, "PBEsol": 1.86, "RPBE": 1.67}, "Re vacancy": {"r²SCAN": 3.46, "PBEsol": 3.37, "RPBE": 3.21}, "Al antisite with a vacancy": "no route found", "Re antisite with a vacancy": "no route found", "divacancy": {"r²SCAN": 3.93, "PBEsol": 3.82, "RPBE": 3.57}, "Al interstitial": {"r²SCAN": 1.6, "PBEsol": 1.57, "RPBE": 1.58}, "Re interstitial": {"r²SCAN": 5.48, "PBEsol": 5.44, "RPBE": 5.38}}, "Al": {"set mainly, in r²SCAN at 300 °C, by the": "Al interstitial", "activation energy, eV": {"r²SCAN": 1.62, "PBEsol": 1.58, "RPBE": 1.59, "spread": "0.03 eV, or 2% of their mean size"}, "r²SCAN prefactor, cm²/s": 0.009, "r²SCAN activation volume, in atoms' volumes": -0.3, "log10 of D, in cm²/s": {"100 °C": {"r²SCAN": -23.9, "PBEsol": -23.4, "RPBE": -23.4, "spread": 0.5}, "300 °C": {"r²SCAN": -16.3, "PBEsol": -16.0, "RPBE": -15.9, "spread": 0.4}, "400 °C": {"r²SCAN": -14.1, "PBEsol": -13.9, "RPBE": -13.8, "spread": 0.3}}}, "Re": {"set mainly, in r²SCAN at 300 °C, by the": "Re vacancy", "activation energy, eV": {"r²SCAN": 3.46, "PBEsol": 3.37, "RPBE": 3.21, "spread": "0.26 eV, or 8% of their mean size"}, "r²SCAN prefactor, cm²/s": 0.007, "r²SCAN activation volume, in atoms' volumes": 0.44, "log10 of D, in cm²/s": {"100 °C": {"r²SCAN": -49.0, "PBEsol": -47.6, "RPBE": -45.6, "spread": 3.4}, "300 °C": {"r²SCAN": -32.6, "PBEsol": -31.8, "RPBE": -30.4, "spread": 2.2}, "400 °C": {"r²SCAN": -28.1, "PBEsol": -27.4, "RPBE": -26.2, "spread": 1.9}}}, "whole formula units": {"set mainly, in r²SCAN at 300 °C, by the": "Re vacancy", "activation energy, eV": {"r²SCAN": 3.46, "PBEsol": 3.37, "RPBE": 3.21, "spread": "0.26 eV, or 8% of their mean size"}, "r²SCAN prefactor, cm²/s": 0.05, "r²SCAN activation volume, in atoms' volumes": 0.44, "log10 of D, in cm²/s": {"100 °C": {"r²SCAN": -48.1, "PBEsol": -46.8, "RPBE": -44.7, "spread": 3.4}, "300 °C": {"r²SCAN": -31.8, "PBEsol": -30.9, "RPBE": -29.6, "spread": 2.2}, "400 °C": {"r²SCAN": -27.3, "PBEsol": -26.5, "RPBE": -25.4, "spread": 1.9}}}}}, "0.2 at.% more Re": {"along a": {"each carrier's activation energy at its limiting saddle, eV": {"Al vacancy": {"r²SCAN": 1.78, "PBEsol": 1.75, "RPBE": 1.57}, "Re vacancy": {"r²SCAN": 6.69, "PBEsol": 6.57, "RPBE": 6.28}, "Al antisite with a vacancy": "no route found", "Re antisite with a vacancy": "no route found", "divacancy": {"r²SCAN": 6.95, "PBEsol": 6.79, "RPBE": 6.45}, "Al interstitial": {"r²SCAN": 2.22, "PBEsol": 2.19, "RPBE": 2.17}, "Re interstitial": {"r²SCAN": 2.31, "PBEsol": 2.32, "RPBE": 2.31}}, "Al": {"set mainly, in r²SCAN at 300 °C, by the": "Al vacancy", "activation energy, eV": {"r²SCAN": 1.78, "PBEsol": 1.75, "RPBE": 1.57, "spread": "0.22 eV, or 13% of their mean size"}, "r²SCAN prefactor, cm²/s": 0.001, "r²SCAN activation volume, in atoms' volumes": 0.73, "log10 of D, in cm²/s": {"100 °C": {"r²SCAN": -27.1, "PBEsol": -26.7, "RPBE": -24.2, "spread": 2.9}, "300 °C": {"r²SCAN": -18.7, "PBEsol": -18.4, "RPBE": -16.8, "spread": 1.9}, "400 °C": {"r²SCAN": -16.4, "PBEsol": -16.1, "RPBE": -14.7, "spread": 1.7}}}, "Re": {"set mainly, in r²SCAN at 300 °C, by the": "Re interstitial", "activation energy, eV": {"r²SCAN": 2.34, "PBEsol": 2.32, "RPBE": 2.31, "spread": "0.03 eV, or 1% of their mean size"}, "r²SCAN prefactor, cm²/s": 0.003, "r²SCAN activation volume, in atoms' volumes": -0.22, "log10 of D, in cm²/s": {"100 °C": {"r²SCAN": -34.2, "PBEsol": -33.9, "RPBE": -33.8, "spread": 0.4}, "300 °C": {"r²SCAN": -23.1, "PBEsol": -22.9, "RPBE": -22.9, "spread": 0.2}, "400 °C": {"r²SCAN": -20.1, "PBEsol": -19.9, "RPBE": -19.9, "spread": 0.2}}}, "whole formula units": {"set mainly, in r²SCAN at 300 °C, by the": "Re interstitial", "activation energy, eV": {"r²SCAN": 2.34, "PBEsol": 2.32, "RPBE": 2.31, "spread": "0.03 eV, or 1% of their mean size"}, "r²SCAN prefactor, cm²/s": 0.02, "r²SCAN activation volume, in atoms' volumes": -0.22, "log10 of D, in cm²/s": {"100 °C": {"r²SCAN": -33.3, "PBEsol": -33.0, "RPBE": -33.0, "spread": 0.3}, "300 °C": {"r²SCAN": -22.3, "PBEsol": -22.1, "RPBE": -22.1, "spread": 0.2}, "400 °C": {"r²SCAN": -19.2, "PBEsol": -19.1, "RPBE": -19.0, "spread": 0.2}}}}, "along b": {"each carrier's activation energy at its limiting saddle, eV": {"Al vacancy": {"r²SCAN": 1.68, "PBEsol": 1.56, "RPBE": 1.36}, "Re vacancy": {"r²SCAN": 6.69, "PBEsol": 6.57, "RPBE": 6.28}, "Al antisite with a vacancy": "no route found", "Re antisite with a vacancy": "no route found", "divacancy": {"r²SCAN": 6.95, "PBEsol": 6.79, "RPBE": 6.45}, "Al interstitial": {"r²SCAN": 2.22, "PBEsol": 2.19, "RPBE": 2.17}, "Re interstitial": {"r²SCAN": 2.53, "PBEsol": 2.48, "RPBE": 2.47}}, "Al": {"set mainly, in r²SCAN at 300 °C, by the": "Al vacancy", "activation energy, eV": {"r²SCAN": 1.68, "PBEsol": 1.55, "RPBE": 1.36, "spread": "0.32 eV, or 21% of their mean size"}, "r²SCAN prefactor, cm²/s": 0.003, "r²SCAN activation volume, in atoms' volumes": 0.88, "log10 of D, in cm²/s": {"100 °C": {"r²SCAN": -25.2, "PBEsol": -23.6, "RPBE": -21.0, "spread": 4.2}, "300 °C": {"r²SCAN": -17.3, "PBEsol": -16.2, "RPBE": -14.5, "spread": 2.8}, "400 °C": {"r²SCAN": -15.1, "PBEsol": -14.2, "RPBE": -12.8, "spread": 2.3}}}, "Re": {"set mainly, in r²SCAN at 300 °C, by the": "Re interstitial", "activation energy, eV": {"r²SCAN": 2.52, "PBEsol": 2.47, "RPBE": 2.47, "spread": "0.06 eV, or 2% of their mean size"}, "r²SCAN prefactor, cm²/s": 0.002, "r²SCAN activation volume, in atoms' volumes": -0.22, "log10 of D, in cm²/s": {"100 °C": {"r²SCAN": -36.7, "PBEsol": -36.1, "RPBE": -36.0, "spread": 0.7}, "300 °C": {"r²SCAN": -24.8, "PBEsol": -24.4, "RPBE": -24.3, "spread": 0.5}, "400 °C": {"r²SCAN": -21.5, "PBEsol": -21.2, "RPBE": -21.1, "spread": 0.4}}}, "whole formula units": {"set mainly, in r²SCAN at 300 °C, by the": "Re interstitial", "activation energy, eV": {"r²SCAN": 2.52, "PBEsol": 2.47, "RPBE": 2.47, "spread": "0.06 eV, or 2% of their mean size"}, "r²SCAN prefactor, cm²/s": 0.02, "r²SCAN activation volume, in atoms' volumes": -0.22, "log10 of D, in cm²/s": {"100 °C": {"r²SCAN": -35.9, "PBEsol": -35.2, "RPBE": -35.1, "spread": 0.8}, "300 °C": {"r²SCAN": -24.0, "PBEsol": -23.6, "RPBE": -23.5, "spread": 0.5}, "400 °C": {"r²SCAN": -20.7, "PBEsol": -20.3, "RPBE": -20.3, "spread": 0.4}}}}, "along c": {"each carrier's activation energy at its limiting saddle, eV": {"Al vacancy": {"r²SCAN": 1.47, "PBEsol": 1.42, "RPBE": 1.24}, "Re vacancy": {"r²SCAN": 6.21, "PBEsol": 6.01, "RPBE": 5.78}, "Al antisite with a vacancy": "no route found", "Re antisite with a vacancy": "no route found", "divacancy": {"r²SCAN": 6.22, "PBEsol": 6.02, "RPBE": 5.71}, "Al interstitial": {"r²SCAN": 2.06, "PBEsol": 2.01, "RPBE": 2.0}, "Re interstitial": {"r²SCAN": 2.73, "PBEsol": 2.8, "RPBE": 2.81}}, "Al": {"set mainly, in r²SCAN at 300 °C, by the": "Al vacancy", "activation energy, eV": {"r²SCAN": 1.44, "PBEsol": 1.38, "RPBE": 1.2, "spread": "0.24 eV, or 18% of their mean size"}, "r²SCAN prefactor, cm²/s": 0.001, "r²SCAN activation volume, in atoms' volumes": 0.85, "log10 of D, in cm²/s": {"100 °C": {"r²SCAN": -22.5, "PBEsol": -21.7, "RPBE": -19.4, "spread": 3.1}, "300 °C": {"r²SCAN": -15.6, "PBEsol": -15.2, "RPBE": -13.7, "spread": 1.9}, "400 °C": {"r²SCAN": -13.8, "PBEsol": -13.4, "RPBE": -12.2, "spread": 1.6}}}, "Re": {"set mainly, in r²SCAN at 300 °C, by the": "Re interstitial", "activation energy, eV": {"r²SCAN": 2.78, "PBEsol": 2.8, "RPBE": 2.81, "spread": "0.04 eV, or 1% of their mean size"}, "r²SCAN prefactor, cm²/s": 0.08, "r²SCAN activation volume, in atoms' volumes": -0.33, "log10 of D, in cm²/s": {"100 °C": {"r²SCAN": -38.6, "PBEsol": -38.9, "RPBE": -39.0, "spread": 0.4}, "300 °C": {"r²SCAN": -25.5, "PBEsol": -25.7, "RPBE": -25.8, "spread": 0.3}, "400 °C": {"r²SCAN": -21.9, "PBEsol": -22.0, "RPBE": -22.1, "spread": 0.2}}}, "whole formula units": {"set mainly, in r²SCAN at 300 °C, by the": "Re interstitial", "activation energy, eV": {"r²SCAN": 2.78, "PBEsol": 2.8, "RPBE": 2.81, "spread": "0.04 eV, or 1% of their mean size"}, "r²SCAN prefactor, cm²/s": 0.5, "r²SCAN activation volume, in atoms' volumes": -0.33, "log10 of D, in cm²/s": {"100 °C": {"r²SCAN": -37.7, "PBEsol": -38.0, "RPBE": -38.2, "spread": 0.5}, "300 °C": {"r²SCAN": -24.7, "PBEsol": -24.8, "RPBE": -24.9, "spread": 0.2}, "400 °C": {"r²SCAN": -21.1, "PBEsol": -21.2, "RPBE": -21.3, "spread": 0.2}}}}}}, "for reference, copper, calculated alike": {"set mainly, in r²SCAN at 300 °C, by the": "Cu vacancy", "activation energy, eV": {"r²SCAN": 1.96, "PBEsol": 2.07, "RPBE": 1.68, "spread": "0.39 eV, or 20% of their mean size"}, "r²SCAN prefactor, cm²/s": 0.05, "r²SCAN activation volume, in atoms' volumes": 0.83, "log10 of D, in cm²/s": {"100 °C": {"r²SCAN": -27.8, "PBEsol": -29.3, "RPBE": -24.1, "spread": 5.2}, "300 °C": {"r²SCAN": -18.6, "PBEsol": -19.5, "RPBE": -16.1, "spread": 3.4}, "400 °C": {"r²SCAN": -16.0, "PBEsol": -16.8, "RPBE": -13.9, "spread": 2.9}}}, "doubts": ["Some of these results are doubtful; see the notes after them."], "notes_on_the_results": {"doubts": ["For the Re vacancy: The potential's search left paths untried or unsettled that might be lower.", "For the divacancy: The potential's search left paths untried or unsettled that might be lower. Its lowest form, or one on its route, disturbs atoms half a cell apart, and so feels its own image. A larger cell could change its energies by more than in our tests. A repeat in a wider cell, of 224 sites, isn't used, since it lacks a barrier, in some direction or method, that this one has.", "For the Re interstitial: The potential's search left paths untried or unsettled that might be lower."]}}